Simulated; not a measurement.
{"material": "C2/m Sb₂AsS₂(20-1) on I4/mmm SrO₂(001)", "family": "junctions of semiconductors and insulators", "design": {"substrate": "SrO2", "film": "Sb2AsS2", "fit": 1}, "method": "One abrupt interface between two stoichiometric slabs in vacuum, at 0 K, with the film strained to the substrate. Indices are on the axes of each space group's standard setting. Each crystal was relaxed beforehand in r²SCAN+rVV10 in VASP. The learned potential PET-MAD ranked its faces and endings, and with D3 chose the arrangement, and but for magnetic metals and some other magnets set the film's thinning and inner displacements and each slab's far face, which DFT holds as they are. r²SCAN+rVV10 in our DFT code (PAW, 480 eV, dipole correction) relaxed up to 6 Å on each side of the interface, and the same atoms of each slab alone, for up to three pairs of endings. The values are those of the pair with the highest work of separation less the cost of its two cuts, which is the potential's less what the bare slabs gain in DFT. Band edges are those of the unstrained bulk crystals in HSE06, plus any spin–orbit shift from r²SCAN in VASP, lined up by the atoms' potentials in each slab's middle, and followed to the interface along any field there.", "check_against_measurements": {"summary": "The valence offsets were compared with published measurements on 103 pairs, whatever face was measured, and the conduction offsets on 40, many of them derived from measured gaps. They were 0.91 and 0.93 eV off (root mean square). Half of the valence offsets were within 0.38 eV, but 19 missed by over 1 eV, and the worst by 3.9 eV. Sorted afterwards, those with a face that is said to be made neutral by a partly filled plane, or with a warning of a field, did no better than predicting no change, and those with a gap of over 6 eV were about 1.2 eV off. The work and the dipole are unchecked. About a fifth of the library was added after this comparison: most of its magnets, ordered alloys and semimetals, every crystal of over 24 atoms, and those with Pr, Nd or a noble gas.", "properties": {"valence offset": {"bar": "missed, with a mean error in a change of 0.92 eV, against a bar of 0.35 and 1.76 for predicting no change", "least_change_taken_as_resolved": "0.95 eV"}, "conduction offset": {"bar": "missed, with a mean error in a change of 0.70 eV, against a bar of 0.35 and 1.42 for predicting no change", "least_change_taken_as_resolved": "0.95 eV"}}}, "known_limit": "Our DFT code often warns that a k-mesh, which is shifted off Γ, lacks the crystal's symmetry. For 107 bulk crystals with that warning, the HSE06 gaps were within 0.1 eV of VASP's. Its effect on the slabs is untested.", "warnings": ["Nothing tests how far the two crystals would react in time, or whether this interface could be grown. Other faces, endings or oxygen contents can give very different values."], "substrate": {"formula": "SrO2", "space_group": "I4/mmm", "lattice_lengths_A": [3.532, 3.532, 6.64], "face": "(001)", "cells_in_the_ending": 1, "outer_planes_before_relaxing": "O, Sr at 0.7 Å, O at 1.5 Å", "on_the_relaxed_bare_face": "each element's outermost atom lies at a depth of 0.0 Å for O and 0.8 Å for Sr", "hse06_gap_eV": 4.7, "r2scan_rvv10_gap_without_spin_orbit_coupling_eV": 3.46, "spin_orbit_coupling_included": true, "bare_ionisation_energy_eV": 5.97, "bare_electron_affinity_eV": 1.27}, "film": {"formula": "Sb2AsS2", "space_group": "C2/m", "lattice_lengths_A": [10.871, 3.943, 12.561], "face": "(20-1)", "cells_in_the_ending": 1, "outer_planes_before_relaxing": "Sb₂AsS, S at 0.5 Å, SbAsS₂ at 2.6 Å, Sb at 2.9 Å", "on_the_relaxed_bare_face": "each element's outermost atom lies at a depth of 0.0 Å for Sb, 0.2 Å for As and 0.2 Å for S", "note": "The lattice lengths are the unstrained crystal's, and the bare levels the strained film's.", "hse06_gap_eV": 0.61, "r2scan_rvv10_gap_without_spin_orbit_coupling_eV": 0.35, "spin_orbit_coupling_included": true, "bare_ionisation_energy_eV": 4.44, "bare_electron_affinity_eV": 3.83}, "fit": "2 cells of Sb₂AsS₂(20-1) on 7 of SrO₂(001), with [010] along [120], in 87.3 Å² and 226 atoms; the film is strained by +0.9% and −4.0% in the plane and +0.6% along its normal", "values": {"valence_offset_eV": 1.97, "conduction_offset_eV": -2.13, "work_of_separation_J_per_m2": 0.4, "shortest_distance_across_A": 2.74, "interface_dipole_eV": 0.44, "alignment": "straddling (type I), with the lower conduction edge in Sb₂AsS₂ and the higher valence edge in Sb₂AsS₂"}, "standard_errors": {}, "definitions": {"valence_offset_eV": "The film's valence edge less the substrate's.", "conduction_offset_eV": "The film's conduction edge less the substrate's.", "work_of_separation_J_per_m2": "The energy to part the interface into two relaxed slabs, with the film still strained.", "shortest_distance_across_A": "The shortest distance between an atom of the substrate and one of the film.", "interface_dipole_eV": "How far joining raises the film's levels against the substrate's, from where a common vacuum level puts them."}, "search": ["the learned potential PET-MAD, with D3's dispersion, relaxed 32 placings, and has a work of separation of 0.44 J/m² for this one", "SrO₂ ends, before relaxing and in one cell of its face, in O, Sr at 0.7 Å, O at 1.5 Å", "Sb₂AsS₂ ends, before relaxing and in one cell of its face, in Sb₂AsS, S at 0.5 Å, SbAsS₂ at 2.6 Å, Sb at 2.9 Å"], "other_endings": [], "bonding": "shortest distance across 2.74 Å (Sb–O, the film's atom first); contacts within 1.17 times their covalent radii and 0.7 Å of both atoms' shortest: Sb–Sr 1.1 per nm² at 3.55 Å, As–Sr 1.1 per nm² at 3.57 Å", "structure": {"cell_A": [[3.532, 7.063, 0.0], [-10.595, 3.532, 0.0], [0.0, 0.0, 60.48]], "symbols": "O Sr O O Sr O O Sr O O Sr O O Sr O O Sr O O Sr O O Sr O O Sr O O Sr O O Sr O O Sr O O Sr O O Sr O O Sr O O Sr O O Sr O O Sr O O Sr O O Sr O O Sr O O Sr O O Sr O O Sr O O Sr O O Sr O O Sr O O Sr O O Sr O O Sr O O Sr O O Sr O O Sr O O Sr O O Sr O O Sr O O Sr O O Sr O O Sr O O Sr O O Sr O O Sr O Sb S As Sb S S Sb As S Sb Sb S As Sb S S Sb As S Sb Sb S As Sb S S Sb As S Sb Sb S As Sb S S Sb As S Sb Sb S As Sb S S Sb As S Sb Sb S As Sb S S Sb As S Sb Sb S As Sb S S Sb As S Sb Sb S As Sb S S Sb As S Sb Sb S As Sb S S Sb As S Sb Sb S As Sb S S Sb As S Sb", "substrate_atoms": 126, "positions_from_the_learned_potential_A": [[-3.54, 7.06, 7.55], [-5.3, 5.29, 8.35], [-3.53, 7.06, 9.06], [-5.31, 5.3, 10.9], [-7.07, 3.53, 11.66], [-5.3, 5.3, 12.4], [-7.06, 3.53, 14.22], [-5.3, 5.3, 14.97], [-7.06, 3.53, 15.72], [-5.3, 5.3, 17.54], [-7.06, 3.53, 18.29], [-5.3, 5.3, 19.04], [-7.06, 3.53, 20.86], [-5.29, 5.29, 21.59], [-7.05, 3.53, 22.35], [-5.28, 5.3, 24.2], [-7.09, 3.54, 24.86], [-5.3, 5.28, 25.71], [-7.07, 3.52, 7.55], [-5.3, 8.82, 8.35], [-7.07, 3.53, 9.06], [-5.31, 8.83, 10.9], [-7.07, 7.06, 11.66], [-5.3, 8.83, 12.4], [-7.06, 7.06, 14.22], [-5.3, 8.83, 14.97], [-7.06, 7.06, 15.72], [-5.3, 8.83, 17.54], [-7.06, 7.06, 18.29], [-5.3, 8.83, 19.04], [-7.06, 7.06, 20.86], [-5.3, 8.82, 21.59], [-7.06, 7.05, 22.35], [-5.29, 8.82, 24.15], [-7.06, 7.06, 24.92], [-5.29, 8.82, 25.66], [-0.0, 7.06, 7.55], [-1.77, 5.29, 8.35], [-0.0, 7.06, 9.06], [-1.78, 5.3, 10.9], [-3.54, 3.53, 11.66], [-1.77, 5.3, 12.4], [-3.53, 3.53, 14.22], [-1.77, 5.3, 14.97], [-3.53, 3.53, 15.72], [-1.77, 5.3, 17.54], [-3.53, 3.53, 18.29], [-1.77, 5.3, 19.04], [-3.53, 3.53, 20.86], [-1.76, 5.29, 21.6], [-3.53, 3.52, 22.36], [-1.76, 5.31, 24.17], [-3.51, 3.53, 24.95], [-1.77, 5.31, 25.68], [-3.54, 3.52, 7.55], [-1.77, 8.82, 8.35], [-3.53, 3.53, 9.06], [-5.31, 1.77, 10.9], [-3.54, 7.06, 11.66], [-1.77, 8.83, 12.4], [-3.53, 7.06, 14.22], [-1.77, 8.83, 14.97], [-3.53, 7.06, 15.72], [-1.77, 8.83, 17.54], [-3.53, 7.06, 18.29], [-1.77, 8.83, 19.04], [-3.53, 7.06, 20.86], [-5.29, 1.76, 21.59], [-3.52, 7.06, 22.35], [-5.3, 1.8, 24.22], [-3.52, 7.07, 24.84], [-1.77, 8.83, 25.73], [-7.07, 7.06, 7.55], [-8.83, 5.29, 8.35], [-7.07, 7.06, 9.06], [-8.84, 5.3, 10.9], [3.53, 7.06, 11.66], [-8.83, 5.3, 12.4], [0.0, 0.0, 14.22], [-8.83, 5.3, 14.97], [0.0, 0.0, 15.72], [-8.83, 5.3, 17.54], [0.0, 0.0, 18.29], [-8.83, 5.3, 19.04], [0.0, 0.0, 20.86], [-8.83, 5.3, 21.59], [-7.06, 10.59, 22.35], [-8.85, 5.3, 24.19], [-7.05, 10.59, 24.87], [-8.83, 5.31, 25.69], [3.53, 7.06, 7.55], [1.76, 5.29, 8.35], [-7.07, 10.59, 9.06], [1.76, 5.3, 10.9], [-0.0, 3.53, 11.66], [1.77, 5.3, 12.4], [-0.0, 3.53, 14.22], [1.77, 5.3, 14.97], [-0.0, 3.53, 15.72], [1.77, 5.3, 17.54], [-0.0, 3.53, 18.29], [1.77, 5.3, 19.04], [-0.0, 3.53, 20.86], [1.76, 5.3, 21.59], [0.01, 3.52, 22.35], [1.76, 5.31, 24.23], [-0.02, 3.54, 24.88], [1.78, 5.28, 25.76], [-0.0, 3.52, 7.55], [-1.77, 1.76, 8.35], [-0.0, 3.53, 9.06], [-1.78, 1.77, 10.9], [-0.0, 7.06, 11.66], [-1.77, 1.77, 12.4], [-0.0, 7.06, 14.22], [-1.77, 1.77, 14.97], [-0.0, 7.06, 15.72], [-1.77, 1.77, 17.54], [-0.0, 7.06, 18.29], [-1.77, 1.77, 19.04], [-0.0, 7.06, 20.86], [-1.77, 1.76, 21.6], [0.01, 7.06, 22.36], [-1.76, 1.77, 24.21], [-0.01, 7.08, 24.99], [-1.73, 1.74, 25.72], [0.91, 7.77, 52.93], [-9.96, 4.64, 52.71], [-3.35, 3.29, 52.72], [-7.31, 5.53, 52.75], [-6.6, 2.91, 52.47], [1.45, 7.39, 50.55], [0.41, 1.24, 50.29], [-3.59, 3.48, 50.31], [-7.55, 5.65, 50.31], [-6.08, 2.53, 50.06], [-1.86, 2.53, 47.54], [3.18, 6.45, 47.26], [-4.35, 1.59, 47.27], [-8.3, 3.81, 47.28], [-5.83, 4.71, 47.0], [-1.34, 2.16, 45.12], [2.9, 6.58, 44.83], [-4.58, 1.74, 44.84], [-8.58, 3.94, 44.85], [-5.3, 4.33, 44.58], [0.69, 7.88, 42.07], [0.43, 1.21, 41.8], [-3.56, 3.4, 41.8], [-7.51, 5.62, 41.81], [-6.81, 2.99, 41.53], [1.22, 7.51, 39.65], [0.15, 1.33, 39.36], [-3.8, 3.56, 39.37], [-7.79, 5.75, 39.38], [-6.28, 2.62, 39.11], [-2.05, 2.63, 36.6], [2.99, 6.56, 36.33], [-4.54, 1.69, 36.33], [-8.49, 3.91, 36.34], [-6.02, 4.81, 36.06], [-1.53, 2.26, 34.18], [2.71, 6.68, 33.89], [-4.77, 1.85, 33.9], [-8.77, 4.04, 33.91], [-5.49, 4.44, 33.64], [0.46, 7.95, 31.09], [0.17, 1.33, 30.88], [-3.78, 3.48, 30.86], [-7.76, 5.77, 30.92], [-7.05, 3.12, 30.65], [0.98, 7.61, 28.66], [-0.06, 1.5, 28.44], [-4.06, 3.71, 28.45], [-8.01, 5.86, 28.49], [-6.52, 2.72, 28.27], [-0.86, 4.24, 52.93], [-8.19, 8.17, 52.71], [-1.58, 6.82, 52.72], [-5.55, 9.06, 52.75], [-4.83, 6.44, 52.47], [-0.32, 3.86, 50.55], [2.17, 4.77, 50.29], [-1.83, 7.01, 50.31], [-5.78, 9.18, 50.31], [-4.31, 6.07, 50.06], [-0.1, 6.06, 47.54], [1.41, 2.92, 47.26], [-2.58, 5.12, 47.27], [-6.54, 7.34, 47.28], [-4.06, 8.24, 47.0], [0.43, 5.69, 45.12], [1.13, 3.05, 44.83], [-2.82, 5.28, 44.84], [-6.81, 7.47, 44.85], [-3.54, 7.87, 44.58], [-1.08, 4.34, 42.07], [2.2, 4.74, 41.8], [-1.79, 6.94, 41.8], [-5.75, 9.15, 41.81], [-5.04, 6.53, 41.53], [-0.55, 3.98, 39.65], [1.92, 4.87, 39.36], [-2.03, 7.09, 39.37], [-6.02, 9.29, 39.38], [-4.51, 6.15, 39.11], [-0.29, 6.16, 36.6], [1.22, 3.03, 36.33], [-2.77, 5.22, 36.33], [-6.73, 7.44, 36.34], [-4.25, 8.34, 36.06], [0.24, 5.79, 34.18], [0.94, 3.15, 33.89], [-3.01, 5.38, 33.9], [-7.0, 7.57, 33.91], [-3.73, 7.97, 33.64], [-1.3, 4.42, 31.11], [1.95, 4.86, 30.92], [-2.03, 7.01, 30.87], [-6.01, 9.32, 30.91], [-5.28, 6.65, 30.72], [-0.79, 4.06, 28.67], [1.74, 5.0, 28.48], [-2.29, 7.2, 28.45], [-6.24, 9.38, 28.48], [-4.84, 6.29, 28.31]], "relaxed_positions_A": [[-3.54, 7.06, 7.55], [-5.3, 5.29, 8.35], [-3.53, 7.06, 9.06], [-5.31, 5.3, 10.9], [-7.07, 3.53, 11.66], [-5.3, 5.3, 12.4], [-7.06, 3.53, 14.22], [-5.3, 5.3, 14.97], [-7.06, 3.53, 15.72], [-5.3, 5.3, 17.54], [-7.06, 3.53, 18.29], [-5.3, 5.3, 19.04], [-7.06, 3.53, 20.86], [-5.3, 5.29, 21.6], [-7.06, 3.53, 22.34], [-5.28, 5.27, 24.17], [-7.09, 3.53, 24.85], [-5.3, 5.29, 25.67], [-7.07, 3.52, 7.55], [-5.3, 8.82, 8.35], [-7.07, 3.53, 9.06], [-5.31, 8.83, 10.9], [-7.07, 7.06, 11.66], [-5.3, 8.83, 12.4], [-7.06, 7.06, 14.22], [-5.3, 8.83, 14.97], [-7.06, 7.06, 15.72], [-5.3, 8.83, 17.54], [-7.06, 7.06, 18.29], [-5.3, 8.83, 19.04], [-7.06, 7.06, 20.86], [-5.3, 8.83, 21.59], [-7.07, 7.06, 22.35], [-5.3, 8.81, 24.13], [-7.05, 7.05, 24.9], [-5.3, 8.81, 25.63], [-0.0, 7.06, 7.55], [-1.77, 5.29, 8.35], [-0.0, 7.06, 9.06], [-1.78, 5.3, 10.9], [-3.54, 3.53, 11.66], [-1.77, 5.3, 12.4], [-3.53, 3.53, 14.22], [-1.77, 5.3, 14.97], [-3.53, 3.53, 15.72], [-1.77, 5.3, 17.54], [-3.53, 3.53, 18.29], [-1.77, 5.3, 19.04], [-3.53, 3.53, 20.86], [-1.76, 5.29, 21.6], [-3.53, 3.52, 22.35], [-1.76, 5.3, 24.16], [-3.51, 3.52, 24.93], [-1.77, 5.3, 25.66], [-3.54, 3.52, 7.55], [-1.77, 8.82, 8.35], [-3.53, 3.53, 9.06], [-5.31, 1.77, 10.9], [-3.54, 7.06, 11.66], [-1.77, 8.83, 12.4], [-3.53, 7.06, 14.22], [-1.77, 8.83, 14.97], [-3.53, 7.06, 15.72], [-1.77, 8.83, 17.54], [-3.53, 7.06, 18.29], [-1.77, 8.83, 19.04], [-3.53, 7.06, 20.86], [-5.29, 1.76, 21.6], [-3.53, 7.06, 22.34], [-5.3, 1.79, 24.2], [-3.52, 7.06, 24.82], [-1.77, 8.81, 25.7], [-7.07, 7.06, 7.55], [-8.83, 5.29, 8.35], [-7.07, 7.06, 9.06], [-8.84, 5.3, 10.9], [3.53, 7.06, 11.66], [-8.83, 5.3, 12.4], [0.0, 0.0, 14.22], [-8.83, 5.3, 14.97], [0.0, 0.0, 15.72], [-8.83, 5.3, 17.54], [0.0, 0.0, 18.29], [-8.83, 5.3, 19.04], [0.0, 0.0, 20.86], [-8.83, 5.3, 21.59], [-7.07, 10.59, 22.34], [-8.85, 5.3, 24.16], [-7.05, 10.58, 24.85], [-8.83, 5.31, 25.66], [3.53, 7.06, 7.55], [1.76, 5.29, 8.35], [-7.07, 10.59, 9.06], [1.76, 5.3, 10.9], [-0.0, 3.53, 11.66], [1.77, 5.3, 12.4], [0.0, 3.53, 14.22], [1.77, 5.3, 14.97], [0.0, 3.53, 15.72], [1.77, 5.3, 17.54], [0.0, 3.53, 18.29], [1.77, 5.3, 19.04], [0.0, 3.53, 20.86], [1.76, 5.3, 21.6], [0.01, 3.53, 22.34], [1.77, 5.31, 24.21], [-0.02, 3.54, 24.86], [1.77, 5.27, 25.73], [-0.0, 3.52, 7.55], [-1.77, 1.76, 8.35], [-0.0, 3.53, 9.06], [-1.78, 1.77, 10.9], [-0.0, 7.06, 11.66], [-1.77, 1.77, 12.4], [0.0, 7.06, 14.22], [-1.77, 1.77, 14.97], [0.0, 7.06, 15.72], [-1.77, 1.77, 17.54], [0.0, 7.06, 18.29], [-1.77, 1.77, 19.04], [0.0, 7.06, 20.86], [-1.77, 1.76, 21.61], [0.01, 7.06, 22.35], [-1.76, 1.76, 24.19], [-0.01, 7.07, 24.97], [-1.74, 1.73, 25.69], [0.89, 7.78, 52.96], [-9.97, 4.65, 52.74], [-3.36, 3.3, 52.75], [-7.33, 5.54, 52.78], [-6.61, 2.92, 52.5], [1.44, 7.4, 50.58], [0.39, 1.25, 50.32], [-3.61, 3.49, 50.34], [-7.56, 5.66, 50.34], [-6.09, 2.55, 50.09], [-1.88, 2.54, 47.57], [3.16, 6.47, 47.3], [-4.36, 1.6, 47.3], [-8.31, 3.82, 47.31], [-5.84, 4.72, 47.03], [-1.35, 2.17, 45.15], [2.88, 6.59, 44.86], [-4.6, 1.76, 44.87], [-8.59, 3.95, 44.88], [-5.32, 4.35, 44.61], [0.68, 7.89, 42.1], [0.42, 1.22, 41.83], [-3.57, 3.42, 41.83], [-7.53, 5.63, 41.85], [-6.82, 3.01, 41.56], [1.2, 7.52, 39.68], [0.14, 1.35, 39.39], [-3.81, 3.57, 39.4], [-7.8, 5.77, 39.41], [-6.29, 2.63, 39.14], [-2.07, 2.64, 36.63], [2.97, 6.57, 36.36], [-4.55, 1.7, 36.37], [-8.51, 3.92, 36.38], [-6.03, 4.82, 36.09], [-1.54, 2.27, 34.21], [2.69, 6.69, 33.92], [-4.79, 1.86, 33.93], [-8.78, 4.05, 33.94], [-5.51, 4.45, 33.67], [0.44, 7.98, 31.12], [0.17, 1.35, 30.87], [-3.81, 3.5, 30.87], [-7.76, 5.79, 30.92], [-7.05, 3.13, 30.65], [0.97, 7.64, 28.7], [-0.06, 1.54, 28.44], [-4.04, 3.71, 28.46], [-8.02, 5.88, 28.5], [-6.51, 2.73, 28.27], [-0.87, 4.25, 52.96], [-8.2, 8.19, 52.74], [-1.59, 6.83, 52.75], [-5.56, 9.08, 52.78], [-4.84, 6.45, 52.5], [-0.33, 3.87, 50.58], [2.16, 4.78, 50.32], [-1.84, 7.02, 50.34], [-5.8, 9.2, 50.34], [-4.32, 6.08, 50.09], [-0.11, 6.07, 47.57], [1.4, 2.93, 47.3], [-2.6, 5.13, 47.3], [-6.55, 7.35, 47.31], [-4.08, 8.25, 47.03], [0.42, 5.7, 45.15], [1.12, 3.06, 44.86], [-2.83, 5.29, 44.87], [-6.83, 7.48, 44.88], [-3.55, 7.88, 44.61], [-1.09, 4.36, 42.1], [2.19, 4.75, 41.83], [-1.81, 6.95, 41.83], [-5.76, 9.17, 41.85], [-5.05, 6.54, 41.56], [-0.56, 3.99, 39.68], [1.91, 4.88, 39.39], [-2.04, 7.11, 39.4], [-6.04, 9.3, 39.41], [-4.53, 6.16, 39.14], [-0.3, 6.17, 36.63], [1.21, 3.04, 36.36], [-2.79, 5.23, 36.37], [-6.74, 7.45, 36.38], [-4.27, 8.36, 36.09], [0.23, 5.8, 34.21], [0.93, 3.16, 33.92], [-3.02, 5.39, 33.93], [-7.02, 7.58, 33.94], [-3.74, 7.98, 33.67], [-1.32, 4.44, 31.13], [1.94, 4.88, 30.9], [-2.05, 7.03, 30.87], [-6.01, 9.34, 30.92], [-5.28, 6.66, 30.71], [-0.8, 4.08, 28.7], [1.76, 5.04, 28.47], [-2.26, 7.2, 28.46], [-6.24, 9.39, 28.49], [-4.8, 6.29, 28.32]], "largest_force_eV_per_A": 0.078}, "run_times": ["structure search with the learned potential PET-MAD and D3 (226 atoms): 463 s on 16 vCPUs (AMD EPYC).", "r²SCAN+rVV10 potentials and edges of a bulk crystal in our DFT code, 2 runs (3 to 10 atoms): 7 s each on 16 vCPUs (AMD EPYC, Intel Xeon).", "HSE06 band edges of a bulk crystal in our DFT code, 2 runs (3 to 10 atoms): 8 to 13 s each on 16 vCPUs (AMD EPYC, Intel Xeon).", "r²SCAN+rVV10 relaxation of a slab in our DFT code, 3 runs (100 to 226 atoms): 144 to 787 s each on 16 vCPUs (Intel Xeon).", "r²SCAN+rVV10 single point of a slab in our DFT code, 3 runs (100 to 226 atoms): 194 to 649 s each on 16 vCPUs (Intel Xeon)."]}